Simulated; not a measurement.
{"material": "I4₁/a BaMoO₄(001) on P-43m Cu₃NbS₄(100)", "family": "junctions of semiconductors and insulators", "design": {"substrate": "Cu3NbS4", "film": "BaMoO4", "fit": 1}, "method": "One abrupt interface between two stoichiometric slabs in vacuum, at 0 K, with the film strained to the substrate. Indices are on the axes of each space group's standard setting. Each crystal was relaxed beforehand in r²SCAN+rVV10 in VASP. The learned potential PET-MAD ranked its faces and endings, and with D3 chose the arrangement, and but for magnetic metals and some other magnets set the film's thinning and inner displacements and each slab's far face, which DFT holds as they are. r²SCAN+rVV10 in our DFT code (PAW, 480 eV, dipole correction) relaxed up to 6 Å on each side of the interface, and the same atoms of each slab alone, for up to three pairs of endings. The values are those of the pair with the highest work of separation less the cost of its two cuts, which is the potential's less what the bare slabs gain in DFT. That pair's bare substrate is then looked up in a table, made once beforehand, of the slabs that this library's calculations relaxed for the same cut of that face. The lowest in the same cell and on the same k-mesh is taken, unless one on another mesh, or in a smaller cell that tiles this one, is clearly lower. Any with more paired anions is passed over. The table's slab is run as it stands, in this cell and on this k-mesh, and here it's 0.27 J/m² lower than the search's own. So the work of separation, the substrate's bare levels and the dipole are that slab's. The bare film is the search's own, and may not be its lowest. The film is then joined to that slab again, as it is wherever under 0.5 J/m² of work is left. On that build the new cell ends 0.12 J/m² above the first, so the first is reported, with none of its values from that build. The field that carries the joined cell's band edges to the interface is still fitted with the search's own slab. Band edges are those of the unstrained bulk crystals in HSE06, plus any spin–orbit shift, lined up by the atoms' potentials in each slab's middle, and followed to the interface along any field there. The spin–orbit shifts of Cu₃NbS₄ and BaMoO₄ are from r²SCAN in VASP.", "check_against_measurements": {"summary": "The valence offsets were compared with published measurements on 103 pairs, whatever face was measured, and the conduction offsets on 40, many of them derived from measured gaps. They were 0.91 and 0.93 eV off (root mean square). Half of the valence offsets were within 0.38 eV, but 19 missed by over 1 eV, and the worst by 3.9 eV. Sorted afterwards, those with a face that is said to be made neutral by a partly filled plane, or with a warning of a field, did no better than predicting no change, and those with a gap of over 6 eV were about 1.2 eV off. The work and the dipole are unchecked. About a fifth of the library was added after this comparison: most of its magnets, ordered alloys and semimetals, every crystal of over 24 atoms, and those with Pr, Nd or a noble gas.", "properties": {"valence offset": {"bar": "missed, with a mean error in a change of 0.92 eV, against a bar of 0.35 and 1.76 for predicting no change", "least_change_taken_as_resolved": "0.95 eV"}, "conduction offset": {"bar": "missed, with a mean error in a change of 0.70 eV, against a bar of 0.35 and 1.42 for predicting no change", "least_change_taken_as_resolved": "0.95 eV"}}}, "known_limit": "Our DFT code often warns that a k-mesh, which is shifted off Γ, lacks the crystal's symmetry. For 107 bulk crystals with that warning, the HSE06 gaps were within 0.1 eV of VASP's. Its effect on the slabs is untested.", "warnings": ["Nothing tests how far the two crystals would react in time, or whether this interface could be grown. Other faces, endings or oxygen contents can give very different values."], "caution": "Some of these results are doubtful; see the notes after them.", "substrate": {"formula": "Cu3NbS4", "space_group": "P-43m", "lattice_lengths_A": [5.448, 5.448, 5.448], "face": "(100)", "cells_in_the_ending": 2, "outer_planes_before_relaxing": "Cu, S₄ at 1.4 Å, Cu₄Nb₂ at 2.7 Å", "on_the_relaxed_bare_face": "each element's outermost atom lies at a depth of 0.0 Å for S, 1.2 Å for Nb and 1.3 Å for Cu", "hse06_gap_eV": 2.58, "r2scan_rvv10_gap_without_spin_orbit_coupling_eV": 1.81, "spin_orbit_coupling_included": true, "bare_ionisation_energy_eV": 6.72, "bare_electron_affinity_eV": 4.14}, "film": {"formula": "BaMoO4", "space_group": "I4_1/a", "lattice_lengths_A": [5.588, 5.588, 12.626], "face": "(001)", "cells_in_the_ending": 1, "outer_planes_before_relaxing": "O₂, BaMo at 1.0 Å, O₂ at 2.0 Å", "on_the_relaxed_bare_face": "each element's outermost atom lies at a depth of 0.0 Å for O, 0.9 Å for Ba and 1.0 Å for Mo", "note": "The lattice lengths are the unstrained crystal's, and the bare levels the strained film's.", "hse06_gap_eV": 5.52, "r2scan_rvv10_gap_without_spin_orbit_coupling_eV": 4.45, "spin_orbit_coupling_included": true, "bare_ionisation_energy_eV": 8.01, "bare_electron_affinity_eV": 2.49}, "fit": "2 cells of BaMoO₄(001) on 2 of Cu₃NbS₄(100), with [1-10] along [011], in 59.4 Å² and 136 atoms; the film is strained by −2.5% and −2.5% in the plane and +2.0% along its normal", "values": {"valence_offset_eV": -2.75, "conduction_offset_eV": 0.2, "work_of_separation_J_per_m2": 0.48, "shortest_distance_across_A": 1.99, "interface_dipole_eV": -1.45, "alignment": "straddling (type I), with the lower conduction edge in Cu₃NbS₄ and the higher valence edge in Cu₃NbS₄"}, "standard_errors": {}, "definitions": {"valence_offset_eV": "The film's valence edge less the substrate's.", "conduction_offset_eV": "The film's conduction edge less the substrate's.", "work_of_separation_J_per_m2": "The energy to part the interface into two relaxed slabs, with the film still strained.", "shortest_distance_across_A": "The shortest distance between an atom of the substrate and one of the film.", "interface_dipole_eV": "How far joining raises the film's levels against the substrate's, from where a common vacuum level puts them."}, "search": ["the learned potential PET-MAD, with D3's dispersion, relaxed 32 placings, and has a work of separation of 0.80 J/m² for this one, against its own bare slabs", "Cu₃NbS₄(100) is made neutral by a partly filled outer plane, and ends, before relaxing and in 2 cells of its face, in Cu, S₄ at 1.4 Å, Cu₄Nb₂ at 2.7 Å", "BaMoO₄ ends, before relaxing and in one cell of its face, in O₂, BaMo at 1.0 Å, O₂ at 2.0 Å"], "other_endings": [], "bonding": "shortest distance across 1.99 Å (O–Cu, the film's atom first); contacts within 1.17 times their covalent radii and 0.7 Å of both atoms' shortest: O–Cu 3.4 per nm² at 1.99 Å, Ba–S 3.4 per nm² at 3.64–3.65 Å", "structure": {"cell_A": [[5.448, 5.448, 0.0], [-5.448, 5.448, 0.0], [0.0, 0.0, 53.76]], "symbols": "Cu S S S S Cu Cu Nb Cu Cu Nb S S S S Cu Cu S S S S Cu Cu Nb Cu Cu Nb S S S S Cu Cu S S S S Cu Cu Nb Cu Cu Nb S S S S Cu Cu S S S S Cu Cu Nb Cu Cu Nb S S S S Cu O O Ba Mo O O O O Ba Mo O O O O Ba Mo O O O O Ba Mo O O O O Ba Mo O O O O Ba Mo O O O O Ba Mo O O O O Ba Mo O O O O Ba Mo O O O O Ba Mo O O O O Ba Mo O O O O Ba Mo O O", "substrate_atoms": 64, "positions_from_the_learned_potential_A": [[2.72, 2.73, 6.66], [-1.37, 9.52, 7.82], [1.38, 1.38, 7.82], [-1.33, 4.11, 7.82], [1.34, 6.79, 7.82], [0.01, 8.11, 9.15], [2.66, 5.45, 9.15], [-2.72, 8.17, 9.19], [0.0, 2.78, 9.15], [-2.66, 5.45, 9.15], [-2.72, 2.73, 9.0], [1.39, 4.05, 10.51], [-1.39, 6.84, 10.51], [1.41, 9.49, 10.4], [4.04, 6.85, 10.4], [2.72, 2.72, 11.87], [-2.72, 2.72, 11.8], [-1.39, 9.51, 13.23], [1.39, 1.39, 13.23], [-1.39, 4.06, 13.23], [1.39, 6.84, 13.23], [0.0, 8.17, 14.56], [2.72, 5.45, 14.56], [2.72, 2.72, 14.56], [0.0, 2.72, 14.56], [-2.72, 5.45, 14.56], [2.72, 8.17, 14.56], [1.39, 4.06, 15.9], [-1.39, 6.84, 15.9], [-4.06, 4.06, 15.9], [-1.39, 1.39, 15.9], [2.72, 2.72, 17.28], [2.72, 8.17, 17.28], [-1.39, 9.51, 18.67], [1.39, 1.39, 18.67], [-1.39, 4.06, 18.67], [1.39, 6.84, 18.67], [0.0, 8.17, 20.01], [2.72, 5.45, 20.01], [2.72, 2.72, 20.01], [0.0, 2.72, 20.01], [-2.72, 5.45, 20.01], [2.72, 8.17, 20.01], [1.39, 4.06, 21.34], [-1.39, 6.84, 21.34], [-4.06, 4.06, 21.34], [-1.39, 1.39, 21.34], [2.73, 2.73, 22.77], [-2.72, 2.73, 22.7], [4.02, 4.05, 24.16], [-4.01, 6.84, 24.16], [-1.39, 4.07, 24.05], [1.4, 6.83, 24.05], [0.0, 8.13, 25.36], [2.65, 5.45, 25.44], [-2.72, 8.17, 25.57], [0.01, 2.77, 25.36], [-2.65, 5.45, 25.45], [-2.72, 2.72, 25.38], [1.29, 4.09, 26.73], [-1.28, 6.81, 26.74], [1.36, 9.5, 26.7], [-1.35, 1.39, 26.7], [-2.72, 2.72, 27.96], [3.44, 6.93, 47.1], [2.02, 3.97, 47.1], [0.01, 5.45, 46.16], [-2.72, 2.73, 46.09], [-1.4, 8.91, 45.14], [1.41, 7.44, 45.13], [1.45, 4.75, 43.93], [4.01, 6.15, 43.93], [0.0, 8.18, 42.93], [2.73, 5.45, 42.92], [2.01, 6.71, 41.91], [3.45, 4.2, 41.91], [0.73, 4.2, 40.73], [-0.72, 1.26, 40.73], [-2.72, 2.72, 39.71], [0.01, 5.45, 39.71], [1.26, 6.17, 38.69], [4.2, 4.73, 38.69], [-1.25, 2.0, 37.51], [1.26, 3.45, 37.51], [2.73, 5.45, 36.49], [0.0, 8.17, 36.49], [-0.72, 9.43, 35.47], [0.73, 6.92, 35.47], [3.46, 6.93, 34.29], [2.01, 3.98, 34.29], [0.0, 5.45, 33.32], [-2.72, 2.73, 33.27], [-1.46, 8.89, 32.26], [1.47, 7.46, 32.25], [1.44, 4.78, 31.15], [4.08, 6.25, 31.05], [-0.24, 8.18, 29.97], [2.68, 5.58, 30.18], [1.91, 6.87, 29.21], [3.3, 4.33, 29.13], [-2.01, 6.93, 47.1], [-3.43, 3.97, 47.1], [0.01, 0.01, 46.16], [-2.72, 8.17, 46.09], [-1.4, 3.46, 45.14], [1.41, 1.99, 45.13], [-3.99, 4.75, 43.93], [-1.44, 6.15, 43.93], [0.0, 2.73, 42.93], [-2.72, 5.45, 42.92], [-3.44, 6.71, 41.91], [-2.0, 4.2, 41.91], [0.73, 9.65, 40.73], [-0.72, 6.71, 40.73], [-2.72, 8.17, 39.71], [-5.44, 5.45, 39.71], [-4.19, 6.17, 38.69], [-1.25, 4.73, 38.69], [-1.25, 7.45, 37.51], [1.26, 8.9, 37.51], [-2.72, 5.45, 36.49], [0.0, 2.73, 36.49], [-0.72, 3.98, 35.47], [0.73, 1.47, 35.47], [-1.99, 6.93, 34.29], [-3.44, 3.98, 34.29], [-5.44, 5.45, 33.3], [-2.72, 8.18, 33.28], [-1.46, 3.44, 32.24], [1.46, 2.01, 32.27], [-4.06, 4.64, 31.06], [-1.43, 6.13, 31.14], [0.25, 2.72, 29.97], [-2.68, 5.31, 30.18], [-3.32, 6.54, 29.12], [-1.9, 4.03, 29.2]], "relaxed_positions_A": [[2.72, 2.73, 6.66], [-1.37, 9.52, 7.82], [1.38, 1.38, 7.82], [-1.33, 4.11, 7.82], [1.34, 6.79, 7.82], [0.01, 8.11, 9.15], [2.66, 5.45, 9.15], [-2.72, 8.17, 9.19], [0.0, 2.78, 9.15], [-2.66, 5.45, 9.15], [-2.72, 2.73, 9.0], [1.39, 4.05, 10.51], [-1.39, 6.84, 10.51], [1.41, 9.49, 10.4], [4.04, 6.85, 10.4], [2.72, 2.72, 11.87], [-2.72, 2.72, 11.8], [-1.39, 9.51, 13.23], [1.39, 1.39, 13.23], [-1.39, 4.06, 13.23], [1.39, 6.84, 13.23], [0.0, 8.17, 14.56], [2.72, 5.45, 14.56], [2.72, 2.72, 14.56], [0.0, 2.72, 14.56], [-2.72, 5.45, 14.56], [2.72, 8.17, 14.56], [1.39, 4.06, 15.9], [-1.39, 6.84, 15.9], [-4.06, 4.06, 15.9], [-1.39, 1.39, 15.9], [2.72, 2.72, 17.28], [2.72, 8.17, 17.28], [-1.39, 9.51, 18.67], [1.39, 1.39, 18.67], [-1.39, 4.06, 18.67], [1.39, 6.84, 18.67], [0.0, 8.17, 20.01], [2.72, 5.45, 20.01], [2.72, 2.72, 20.01], [0.0, 2.72, 20.01], [-2.72, 5.45, 20.01], [2.72, 8.17, 20.01], [1.39, 4.06, 21.34], [-1.39, 6.84, 21.34], [-4.06, 4.06, 21.34], [-1.39, 1.39, 21.34], [2.72, 2.72, 22.78], [-2.72, 2.72, 22.69], [4.02, 4.05, 24.16], [-4.01, 6.84, 24.16], [-1.39, 4.07, 24.05], [1.39, 6.83, 24.05], [-0.0, 8.12, 25.37], [2.65, 5.44, 25.43], [-2.72, 8.17, 25.58], [0.01, 2.77, 25.37], [-2.65, 5.45, 25.43], [-2.72, 2.72, 25.38], [1.29, 4.1, 26.74], [-1.28, 6.79, 26.74], [1.36, 9.5, 26.71], [-1.36, 1.39, 26.71], [-2.72, 2.72, 27.98], [3.43, 6.93, 47.09], [2.01, 3.98, 47.08], [0.0, 5.46, 46.15], [-2.72, 2.73, 46.08], [-1.4, 8.91, 45.13], [1.41, 7.44, 45.12], [1.45, 4.75, 43.92], [4.0, 6.15, 43.92], [0.0, 8.18, 42.91], [2.73, 5.45, 42.91], [2.0, 6.71, 41.9], [3.45, 4.2, 41.89], [0.73, 4.2, 40.72], [-0.72, 1.26, 40.71], [-2.72, 2.73, 39.7], [0.0, 5.45, 39.69], [1.25, 6.18, 38.67], [4.19, 4.73, 38.68], [-1.26, 2.0, 37.49], [1.25, 3.45, 37.49], [2.72, 5.45, 36.48], [-0.0, 8.18, 36.48], [-0.72, 9.43, 35.46], [0.72, 6.92, 35.46], [3.45, 6.93, 34.28], [2.01, 3.98, 34.28], [0.0, 5.45, 33.3], [-2.72, 2.73, 33.25], [-1.46, 8.89, 32.25], [1.47, 7.45, 32.24], [1.45, 4.75, 31.17], [4.07, 6.27, 31.08], [-0.24, 8.19, 29.95], [2.68, 5.59, 30.21], [1.9, 6.87, 29.24], [3.32, 4.38, 29.14], [-2.02, 6.93, 47.09], [-3.43, 3.98, 47.08], [0.0, 0.01, 46.15], [-2.72, 8.18, 46.08], [-1.4, 3.46, 45.13], [1.41, 1.99, 45.12], [-4.0, 4.75, 43.92], [-1.44, 6.15, 43.92], [0.0, 2.73, 42.91], [-2.72, 5.45, 42.91], [-3.44, 6.71, 41.9], [-2.0, 4.2, 41.89], [0.73, 9.65, 40.72], [-0.72, 6.71, 40.71], [-2.72, 8.17, 39.7], [-5.45, 5.45, 39.69], [-4.19, 6.18, 38.67], [-1.25, 4.73, 38.68], [-1.26, 7.45, 37.49], [1.25, 8.9, 37.49], [-2.72, 5.45, 36.48], [-0.0, 2.73, 36.48], [-0.72, 3.98, 35.46], [0.72, 1.48, 35.46], [-2.0, 6.93, 34.28], [-3.44, 3.98, 34.28], [-5.45, 5.45, 33.28], [-2.72, 8.18, 33.27], [-1.46, 3.45, 32.24], [1.47, 2.01, 32.25], [-4.06, 4.62, 31.1], [-1.44, 6.15, 31.16], [0.26, 2.71, 29.94], [-2.68, 5.3, 30.21], [-3.33, 6.5, 29.14], [-1.89, 4.02, 29.24]], "largest_force_eV_per_A": 0.066}, "notes_on_the_results": {"warnings": ["Cu₃NbS₄'s bare levels, and so the dipole, are those of its partly filled plane, and may be far from a real surface's. So may the line-up, where the crystals hardly bond.", "In the slab of BaMoO₄, the elements' potentials have shifted from the bulk's by amounts that differ by 0.25 eV, and their mean places its edges.", "Alone, the slab of Cu₃NbS₄ has rearranged, moving an atom of Cu by 3.9 Å. Its bare levels are that slab's, and the work is measured against it.", "The comparison with measurements had each search's own bare slabs and joined cell, so it doesn't test a work that is found this way."]}, "run_times": ["structure search with the learned potential PET-MAD and D3 (136 atoms): 365 s on 16 vCPUs (AMD EPYC).", "r²SCAN+rVV10 potentials and edges of a bulk crystal in our DFT code, 2 runs (8 to 12 atoms): 6 to 8 s each on 16 vCPUs (AMD EPYC, Intel Xeon).", "HSE06 band edges of a bulk crystal in our DFT code, 2 runs (8 to 12 atoms): 9 to 28 s each on 16 vCPUs (AMD EPYC).", "r²SCAN+rVV10 relaxation of a slab in our DFT code, 3 runs (64 to 136 atoms): 42 to 188 s each on 16 vCPUs (AMD EPYC).", "r²SCAN+rVV10 single point of a slab in our DFT code, 3 runs (64 to 136 atoms): 53 to 245 s each on 16 vCPUs (AMD EPYC).", "r²SCAN+rVV10 single point of the table's slab in our DFT code (64 atoms): 85 s on 16 vCPUs (Intel Xeon).", "r²SCAN+rVV10 single point of a slab in our DFT code, 2 runs (136 atoms): 244 to 403 s each on 16 vCPUs (Intel Xeon).", "r²SCAN+rVV10 single point of a slab in our DFT code, 2 runs (64 to 72 atoms): 129 to 154 s each on 8 vCPUs (Intel Xeon).", "potentials and band edges of a bulk crystal in our DFT code, in r²SCAN+rVV10, 2 runs (8 to 12 atoms): 14 to 18 s each on 16 vCPUs (Intel Xeon).", "search of a film's placings with the learned potential PET-MAD and D3 (136 atoms): 65 s on 16 vCPUs (Intel Xeon).", "r²SCAN+rVV10 relaxation of a slab in our DFT code (136 atoms): 186 s on 16 vCPUs (Intel Xeon).", "HSE06 band edges of Cu₃NbS₄, at listed points and over the zone, in our DFT code (8 atoms): 17 s on 16 vCPUs (AMD EPYC).", "HSE06 band edges of BaMoO₄, at listed points and over the zone, in our DFT code (12 atoms): 17 s on 16 vCPUs (AMD EPYC)."]}